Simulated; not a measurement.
{"formula": "Tl5AtCl4", "space_group": "C2/m", "property": "orbital make-up of the electronic states", "method": {"name": "r²SCAN+rVV10, with Löwdin's projections of the states", "program": "our DFT code", "known_error": "In our tests on 61 crystals, our DFT code and VASP agreed within 0.05 eV on a centre and 1 point on a share nine times in ten, but another choice of orbitals often changes a share by 10 to 60% of itself, and typically moves a centre by 0.1 eV, or by 0.3 for an early metal's d and 0.7 for a metal's p."}, "notes": ["Our DFT code projects the states on free atoms' orbitals, made orthogonal by Löwdin's method, and our own script averages over energy, so counts and shares are approximate.", "A shell's centre is the mean energy of the middle 80% of its filled states, over all its element's atoms, and its marks are the means around their 10% and 90% points. Its count includes its share of the bonds, so a formally empty shell has one too.", "Energies are from the valence-band top, and states are counted down to −17 eV. A shell may have gaps between its marks, so its centre is a mean and needn't be a level. Weight in a distant band can pull a mark far out, and the centre too.", "The shares of the highest filled and the lowest empty state are means over any states that are degenerate with them. Those within 0.3 eV can differ, since a flatter band nearby can outweigh that state.", "The rest of the states lies in shells that aren't named, such as most elements' outer s, or in no orbital, as between the atoms.", "These states are calculated without spin–orbit coupling, which would split At 6p and Tl 6p.", "The remaining notes are on the crystal's structure and ground state.", "Nearly all the compounds of At from which the hull is built are copies of like elements' compounds, so a missing competing phase is likelier than usual.", "Spin–orbit coupling, left out unless a result names it, is strong in At. In our r²SCAN tests it raised four astatides' formation energies by 0.2 eV per At atom, lowered KAtF₄'s by as much, and narrowed the astatides' gaps by up to 0.9 eV.", "Without spin–orbit coupling, the gap in r²SCAN+rVV10 of a halide of Tl or Pb is typically about 10% too narrow.", "With spin–orbit coupling a gap in r²SCAN+rVV10 is usually too narrow, so it needn't be nearer the real one than the gap without."], "values": {"filled_shells": {"Tl 6s": {"electrons_per_atom": 1.9, "centre_eV": -3.82, "lower_mark_eV": -5.3, "upper_mark_eV": -0.7}, "Tl 6p": {"electrons_per_atom": 0.8, "centre_eV": null, "lower_mark_eV": null, "upper_mark_eV": -1.0}, "At 6p": {"electrons_per_atom": 5.1, "centre_eV": -1.18, "lower_mark_eV": -3.4, "upper_mark_eV": -0.5}, "Cl 3p": {"electrons_per_atom": 5.4, "centre_eV": -2.33, "lower_mark_eV": -4.2, "upper_mark_eV": -1.0}}, "shares_within_0.3_eV_of_the_valence_band_top_percent": {"At 6p": 32, "Tl 6s": 31, "Cl 3p": 31, "Tl 6p": 6, "the rest": 1}, "shares_within_0.3_eV_of_the_conduction_band_bottom_percent": {"Tl 6p": 81, "Cl 3p": 2, "Tl 6s": 2, "At 6p": 1, "the rest": 14}, "shares_of_the_highest_filled_state_percent": {"Cl 3p": 34, "Tl 6s": 33, "At 6p": 28, "Tl 6p": 4, "the rest": 1}, "shares_of_the_lowest_empty_state_percent": {"Tl 6p": 83, "Cl 3p": 1, "Tl 6s": 1, "the rest": 15}}, "structure": {"cell": {"a": 14.689, "b": 4.671, "c": 11.112, "beta": 118.43}, "sites": [["Tl", "2a", 0, 0, 0], ["Tl", "4i", 0.2047, 0, 0.8319], ["Tl", "4i", 0.3726, 0, 0.6044], ["At", "2c", 0, 0, 0.5], ["Cl", "4i", 0.2102, 0, 0.275], ["Cl", "4i", 0.4255, 0, 0.1262]], "relaxed_in": "r²SCAN+rVV10", "starting_structure": "a guess, made by putting other elements into another crystal's structure, with its cell estimated from like compounds, by learned potentials and a fit to DFT's volumes"}, "ground_state": {"method": "r²SCAN+rVV10", "program": "our DFT code", "energy_above_hull_meV_per_atom": 38, "magnetic_order": "none"}, "notes_on_the_results": {"notes": ["Part of Tl 6p lies far down, among the s bands, which pull its lower mark down to −14.5 eV, and can pull its centre too, which comes out at −4.35 eV, so neither is given as a value."]}, "run_times": {"this_property": ["Our DFT code, r²SCAN+rVV10 single point with density of states (10 atoms, 6×6×6 k-mesh, 13×13×13 k-mesh for the density of states): 1.7 min on 16 vCPUs (Intel Xeon)."]}}